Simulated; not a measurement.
{"series": "On bare CuO(111), one Cu atom takes 2 Cl and then one NH₃ after another", "what_changes": "their number", "about": "These values are gathered from the members' own records, and the series may have further members that aren't given here. A pair of members is compared in the methods that have both. The methods disagree on it if two put it in opposite orders, each by more than any stated margin, and it's otherwise too close to tell if one is within that margin. Signs are counted likewise. A percentage is null where the mean size is within the margin. Agreement between methods doesn't show that they're right.", "quantities": [{"quantity": "the energy to take up the last ligand, in eV", "methods_and_checks": ["A model of a step in thermal atomic layer etching. Materials and reagents are varied systematically, so this pair needn't be a known or workable etch. Each value is the energy of its equation's right side less the left, so a large positive one is a very unfavourable step. What isn't in square brackets is a gas. Each gas is the one written molecule, though some would condense or form dimers, as those of Al and Ga do strongly. Plane-wave PAW DFT, with no zero-point terms. Learned potentials proposed the structures, r²SCAN+rVV10 converged them, and any other method is a single point on those. RPBE has no dispersion term, so can put a state that dispersion binds, as it does a large adsorbed molecule, far too high. This sort of step hasn't been checked against measurements on surfaces. With two or more ligands on the atom, one search alone can miss a far lower form. "], "members": [{"member": "1", "note": "[Cu with 2 Cl, 2 H] + NH₃ → [Cu with 2 Cl and 1 NH₃, 2 H]. With 2 Cl and 1 NH₃, the Cu atom has moved 6.1 Å from its site, and is already partly removed. By a learned potential, the surface with 2 Cl and 1 NH₃ on its Cu atom and 2 H on its O atoms is metastable by about 0.8 eV. RPBE and rev-vdW-DF2 are less sure here. Its own record lists a doubt.", "r²SCAN+rVV10": -0.35, "HSE06-D3(BJ)": 0.1, "rev-vdW-DF2": -0.65, "RPBE": -0.45}, {"member": "2", "note": "[Cu with 2 Cl and 1 NH₃, 2 H] + NH₃ → [Cu with 2 Cl and 2 NH₃, 2 H]. With 2 Cl and 1 NH₃, the Cu atom has moved 6.1 Å from its site, and is already partly removed. In r²SCAN+rVV10 another spin of the surface lies within 0.3 eV, which the other methods didn't calculate and may prefer. With 2 Cl and 2 NH₃, the Cu atom has moved 5.8 Å from its site, and is already partly removed. On the surface the Cu ion changes its valence. By a learned potential, the surface with 2 Cl and 1 NH₃ on its Cu atom and 2 H on its O atoms is metastable by about 0.8 eV. RPBE and rev-vdW-DF2 are less sure here. Its own record lists a doubt.", "r²SCAN+rVV10": -0.71, "HSE06-D3(BJ)": -0.81, "rev-vdW-DF2": -0.75, "RPBE": -0.37}], "agreement": {"margin": 0.03, "all methods but RPBE": {"on_each_member's_sign": {"agree": 1, "disagree": 1}, "on_each_pair's_order": {"agree": 1, "disagree": 0}}, "all methods": {"on_each_member's_sign": {"agree": 1, "disagree": 1}, "on_each_pair's_order": {"agree": 0, "disagree": 1}}, "HSE06-D3(BJ) against r²SCAN+rVV10": {"on_each_member's_sign": {"agree": 1, "disagree": 1}, "on_each_pair's_order": {"agree": 1, "disagree": 0}, "mean_difference": 0.175, "mean_absolute_difference_as_percent_of_the_mean_size": 51.9, "mean_absolute_difference_in_changes_between_members_as_percent_of_their_mean_size": 152.8}, "rev-vdW-DF2 against r²SCAN+rVV10": {"on_each_member's_sign": {"agree": 2, "disagree": 0}, "on_each_pair's_order": {"agree": 1, "disagree": 0}, "mean_difference": -0.17, "mean_absolute_difference_as_percent_of_the_mean_size": 32.1, "mean_absolute_difference_in_changes_between_members_as_percent_of_their_mean_size": 72.2}, "RPBE against r²SCAN+rVV10": {"on_each_member's_sign": {"agree": 2, "disagree": 0}, "on_each_pair's_order": {"agree": 0, "disagree": 1}, "mean_difference": 0.12, "mean_absolute_difference_as_percent_of_the_mean_size": 41.5, "mean_absolute_difference_in_changes_between_members_as_percent_of_their_mean_size": 122.2}}}, {"quantity": "the energy for the atom to leave with its ligands, in eV", "methods_and_checks": ["A model of a step in thermal atomic layer etching. Materials and reagents are varied systematically, so this pair needn't be a known or workable etch. Each value is the energy of its equation's right side less the left, so a large positive one is a very unfavourable step. What isn't in square brackets is a gas. Each gas is the one written molecule, though some would condense or form dimers, as those of Al and Ga do strongly. Plane-wave PAW DFT, with no zero-point terms. Learned potentials proposed the structures, r²SCAN+rVV10 converged them, and any other method is a single point on those. RPBE has no dispersion term, so can put a state that dispersion binds, as it does a large adsorbed molecule, far too high. This sort of step hasn't been checked against measurements on surfaces. With two or more ligands on the atom, one search alone can miss a far lower form. "], "members": [{"member": "1", "note": "[Cu with 2 Cl and 1 NH₃, 2 H] → [vacancy, 2 H] + CuCl₂(NH₃). With 2 Cl and 1 NH₃, the Cu atom has moved 6.1 Å from its site, and is already partly removed. By a learned potential, the surface with 2 Cl and 1 NH₃ on its Cu atom and 2 H on its O atoms is metastable by about 0.8 eV. RPBE and rev-vdW-DF2 are less sure here. Its own record lists a doubt.", "r²SCAN+rVV10": 2.69, "HSE06-D3(BJ)": 1.84, "rev-vdW-DF2": 2.65, "RPBE": 1.44}, {"member": "2", "note": "[Cu with 2 Cl and 2 NH₃, 2 H] → [vacancy, 2 H] + CuCl₂(NH₃)₂. In r²SCAN+rVV10 another spin of the surface lies within 0.3 eV, which the other methods didn't calculate and may prefer. With 2 Cl and 2 NH₃, the Cu atom has moved 5.8 Å from its site, and is already partly removed. On the surface the Cu ion changes its valence. By DFT, the surface with 2 Cl and 2 NH₃ on its Cu atom and 2 H on its O atoms is metastable by about 0.2 eV. RPBE and rev-vdW-DF2 are less sure here. Its own record lists a doubt.", "r²SCAN+rVV10": 2.34, "HSE06-D3(BJ)": 1.67, "rev-vdW-DF2": 2.48}]}, {"quantity": "the energy of the whole removal from this site, in eV", "methods_and_checks": ["A model of a step in thermal atomic layer etching. Materials and reagents are varied systematically, so this pair needn't be a known or workable etch. Each value is the energy of its equation's right side less the left, so a large positive one is a very unfavourable step. What isn't in square brackets is a gas. Each gas is the one written molecule, though some would condense or form dimers, as those of Al and Ga do strongly. Plane-wave PAW DFT, with no zero-point terms. Learned potentials proposed the structures, r²SCAN+rVV10 converged them, and any other method is a single point on those. RPBE has no dispersion term, so can put a state that dispersion binds, as it does a large adsorbed molecule, far too high. This sort of step hasn't been checked against measurements on surfaces. With two or more ligands on the atom, one search alone can miss a far lower form. "], "members": [{"member": "1", "note": "[surface] + 2 HCl + NH₃ → [vacancy, 2 H] + CuCl₂(NH₃). RPBE and rev-vdW-DF2 are less sure here. Its own record lists a doubt.", "r²SCAN+rVV10": -1.68, "HSE06-D3(BJ)": -1.92, "rev-vdW-DF2": -1.22}, {"member": "2", "note": "[surface] + 2 HCl + 2 NH₃ → [vacancy, 2 H] + CuCl₂(NH₃)₂. RPBE and rev-vdW-DF2 are less sure here. Its own record lists a doubt.", "r²SCAN+rVV10": -2.74, "HSE06-D3(BJ)": -2.9, "rev-vdW-DF2": -2.14, "RPBE": -2.04}]}, {"quantity": "the energy of the whole removal from the bulk crystal, in eV", "methods_and_checks": ["A model of a step in thermal atomic layer etching. Materials and reagents are varied systematically, so this pair needn't be a known or workable etch. Each value is the energy of its equation's right side less the left, so a large positive one is a very unfavourable step. What isn't in square brackets is a gas. Each gas is the one written molecule, though some would condense or form dimers, as those of Al and Ga do strongly. Plane-wave PAW DFT, with no zero-point terms. Learned potentials proposed the structures, r²SCAN+rVV10 converged them, and any other method is a single point on those. RPBE has no dispersion term, so can put a state that dispersion binds, as it does a large adsorbed molecule, far too high. This sort of step hasn't been checked against measurements on surfaces. With two or more ligands on the atom, one search alone can miss a far lower form. "], "members": [{"member": "1", "note": "[Cu's share of the crystal] + 2 HCl + NH₃ → CuCl₂(NH₃) + H₂O. Its own record lists a doubt.", "r²SCAN+rVV10": -0.69, "HSE06-D3(BJ)": -0.84, "rev-vdW-DF2": -0.77, "RPBE": -1.34}, {"member": "2", "note": "[Cu's share of the crystal] + 2 HCl + 2 NH₃ → CuCl₂(NH₃)₂ + H₂O. Its own record lists a doubt.", "r²SCAN+rVV10": -1.74, "HSE06-D3(BJ)": -1.82, "rev-vdW-DF2": -1.69, "RPBE": -1.98}], "agreement": {"margin": 0.03, "all methods but RPBE": {"on_each_member's_sign": {"agree": 2, "disagree": 0}, "on_each_pair's_order": {"agree": 1, "disagree": 0}}, "all methods": {"on_each_member's_sign": {"agree": 2, "disagree": 0}, "on_each_pair's_order": {"agree": 1, "disagree": 0}}, "HSE06-D3(BJ) against r²SCAN+rVV10": {"on_each_member's_sign": {"agree": 2, "disagree": 0}, "on_each_pair's_order": {"agree": 1, "disagree": 0}, "mean_difference": -0.115, "mean_absolute_difference_as_percent_of_the_mean_size": 9.5, "mean_absolute_difference_in_changes_between_members_as_percent_of_their_mean_size": 6.7}, "rev-vdW-DF2 against r²SCAN+rVV10": {"on_each_member's_sign": {"agree": 2, "disagree": 0}, "on_each_pair's_order": {"agree": 1, "disagree": 0}, "mean_difference": -0.015, "mean_absolute_difference_as_percent_of_the_mean_size": 5.3, "mean_absolute_difference_in_changes_between_members_as_percent_of_their_mean_size": 12.4}, "RPBE against r²SCAN+rVV10": {"on_each_member's_sign": {"agree": 2, "disagree": 0}, "on_each_pair's_order": {"agree": 1, "disagree": 0}, "mean_difference": -0.445, "mean_absolute_difference_as_percent_of_the_mean_size": 36.6, "mean_absolute_difference_in_changes_between_members_as_percent_of_their_mean_size": 39.0}}}]}